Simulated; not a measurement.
{"series": "Thermal ALD from Ir(EtCp)(cod) and HCOOH", "what_changes": "the film or its face", "about": "These values are gathered from the members' own records, and the series may have further members that aren't given here. A pair of members is compared in the methods that have both. The methods disagree on it if two put it in opposite orders, each by more than any stated margin, and it's otherwise too close to tell if one is within that margin. Signs are counted likewise. A percentage is null where the mean size is within the margin. Agreement between methods doesn't show that they're right.", "quantities": [{"quantity": "the lowest temperature at which the film grows, limited or not, in K", "methods_and_checks": ["Our own mean-field simulations of thermal ALD on one face of the film, every 25 °C from 50 to 650 °C, with rate constants from plane-wave DFT: rev-vdW-DF2's structures and vibrations, and each functional's single points. Doses are 10 Pa of the precursor for 2 s and 100 Pa of each co-reactant for 10 s. optB88-vdW is close kin to rev-vdW-DF2, and RPBE has no dispersion, which can give a molecule a false barrier to landing. The model has only the film's own surface and buries free carbon only where a quantity says so, so it can miss the decomposition that ends a real window. It assumes that by-products never return, so that an uphill cycle can run, that a dose of Si or B limits itself, and that just one layer of a compound film can react in a cycle, and mixes freely. It also assumes that H and a co-reactant's own species don't crowd the precursor's, though in DFT's layers they do. Many windows rest on that, so a note gives rev-vdW-DF2's value with shared crowding where it differs. Each cycle has its own list of steps, whose choice can change a carbon-bearing precursor's growth hundreds of times, and decide whether there is any. A full layer can jam, since a step's products need their whole size in it, which can give a false lack of growth. Growth can be very sensitive to those sizes: making one residue 7% smaller cut one cycle's a hundredfold, and giving fragments that differ only in H their own sizes, in place of one, moved some onsets by over 200 K, in several functionals alike. Growth counts as the film's where it's near its composition, the precursor doesn't go on depositing with its residues, and no one foreign solid stays favoured, with over one atom a nm² of its foreign elements on the face, through all the doses (in unlimited growth, the precursor's) of the last cycle, or of most of the last ones where they swing. One usually is after some dose, so a real film may be impure. Growth doesn't count as self-limited where a longer dose of the precursor, or of a co-reactant with Al or Zn, was found to raise the deposit steeply, to several layers. All four functionals put every checked deposition from a halide, a carbonyl or RuO4 too far uphill, by about half of its enthalpy's mean size, so a lack of growth, or etching, may be false even where they agree. This model missed our pass mark against published processes (70% of each outcome right, and temperatures within 50 K, better than guessing their median and 75% in order). So did an earlier version, whose cases guided its changes. It ran at its own doses, on flat faces, and is fitted to no case, but wasn't built blind to any. Growth counted, self-limited or not, at any temperature that the paper tried, unless one foreign solid stayed favoured. The figures are rev-vdW-DF2's. Its new cases are too few for a pass. Of 6 processes that grew the metal, it grew it in 3, but all of those are just old cases with one more dose. In 6 that grew an oxide or a nitride, it grew no metal, but nothing else either. For 7 precursors, its temperatures of decomposition were a mean 219 K from the published ones (42% of the absolute temperature; +162 K with its sign), or 120 K (23%; +40 K) if their carbon can become graphite, against 85 K for guessing their median. Many of the published ones are only upper bounds, and one is disputed. On the old cases, which are no test of the changes, it grew the metal in 19 of the 24 that did (RPBE in 4, and rev-vdW-DF2 in 2 if every adsorbate crowds every other), and wrongly in 3 of the 11 that didn't. It was off by 78 K (16%; +58 K) in 18 lowest reported temperatures of growth, against 47 K for guessing, and by 267 K (50%; +255 K) in 8 of decomposition, or 126 K (24%; +37 K) with graphite, against 86 K. Temperatures outside 50 to 650 °C count as those ends, and without graphite 9 of the 15 precursors didn't decompose below 650 °C. Most of the processes that grew the metal burn the ligands of Ru, Rh or Ir, and none confirms the model's growth from a chloride, or of a silicide or an aluminide. The model also missed our pass mark on published processes for Co, Cu, Ni, Pt, W and four nitrides, with no silicide or aluminide among them. They were listed beforehand, but the model was then changed after runs on closely related cycles, and a few weren't calculated. In rev-vdW-DF2 it grew the metal in 13 of 15 that did (7 if every adsorbate crowds every other, and 4 in RPBE), though two of those were only a Cu precursor's own decomposition. The count stayed at 13 until more of nitrogen's steps were added, which made it 14, but that came after these results had been seen, so the gain is no test. It grew the metal in just 2 of 12 more that had been set aside as poorer tests. It grew a conducting nitride in 2 of 10 that did, and only from 450 °C. Of 28 that gave an oxide, another nitride or nothing, it wrongly grew the conductor in 11 (4 with that crowding), and nothing in 14. With O₂ or O₃ as the only co-reactant, all 12 processes of Co, Cu, Ni and W really gave oxides, but it gave the metal in 7. It was off by a mean 122 K (23% of the absolute temperature; +89 K with its sign) in 11 lowest reported temperatures of growth, most of all on the nitrides, against 79 K for guessing their median. In 11 temperatures of decomposition, many only bounds and none on Cu or Ni, it was off by 264 K (51%; +264 K), or 135 K (26%; +84 K) with graphite, against 66 K. Those figures count as 650 °C the 2 that didn't grow below that, and the 7 that didn't decompose (1 with graphite)."], "members": [{"member": "Ir(100)", "note": "None up to 923 K in RPBE. With shared crowding, 923 K. The cycles already deposit from 623 K in rev-vdW-DF2 (solid C), 673 K in r²SCAN+rVV10 (solid C) and 598 K in optB88-vdW (solid C), and only the favouring of that solid keeps this from counting. How much of it would form wasn't calculated. The precursor's carbon has no sink in the model's main runs, so any that stays shuts the face, and limits the growth by assumption. A lack of deposition by the precursor alone, or a window's upper end, is therefore no sign that it's stable. In the other limit, if its carbon can also become graphite with no barrier, which may be too easy, the precursor alone first goes on depositing at 325 °C in rev-vdW-DF2. Only bare C atoms and chains become graphite, so any other fragments can jam the face, and delay that by over 100 K. At 325 °C in optB88-vdW the cycles don't settle, but swing, and their mean is given. Such swings need the model's uniform layer, and may not be real.", "rev-vdW-DF2": 798.0, "r²SCAN+rVV10": 898.0, "optB88-vdW": 798.0}, {"member": "Ir(111)", "note": "None up to 923 K in RPBE. The cycles already deposit from 673 K in rev-vdW-DF2 (solid C), 748 K in r²SCAN+rVV10 (solid C) and 723 K in optB88-vdW (solid C), and only the favouring of that solid keeps this from counting. How much of it would form wasn't calculated. The precursor's carbon has no sink in the model's main runs, so any that stays shuts the face, and limits the growth by assumption. A lack of deposition by the precursor alone, or a window's upper end, is therefore no sign that it's stable. In the other limit, if its carbon can also become graphite with no barrier, which may be too easy, the precursor alone first goes on depositing at 350 °C in rev-vdW-DF2. Only bare C atoms and chains become graphite, so any other fragments can jam the face, and delay that by over 100 K.", "rev-vdW-DF2": 698.0, "r²SCAN+rVV10": 773.0, "optB88-vdW": 748.0}, {"member": "Ir(211)", "note": "With shared crowding, 673 K. The cycles already deposit from 623 K in rev-vdW-DF2 (solid C), 648 K in r²SCAN+rVV10 (solid C) and 648 K in optB88-vdW (solid C), and only the favouring of that solid keeps this from counting. How much of it would form wasn't calculated. In the model all sites are alike, and each fragment and top has the best place that was found, so on this face every site can act as the step's edge, and the terraces have no paths of their own. As the precursor lands, a ligand already lets go of much of its hold on the metal, so its binding includes that, and its first barriers aren't those of the whole molecule. Whether a search finds such a form is partly chance, and can make similar precursors' binding differ by over 2 eV. The precursor's carbon has no sink in the model's main runs, so any that stays shuts the face, and limits the growth by assumption. A lack of deposition by the precursor alone, or a window's upper end, is therefore no sign that it's stable. In the other limit, if its carbon can also become graphite with no barrier, which may be too easy, the precursor alone first goes on depositing at 375 °C in rev-vdW-DF2. Only bare C atoms and chains become graphite, so any other fragments can jam the face, and delay that by over 100 K. At 350 °C in optB88-vdW the cycles don't settle, but swing, and their mean is given. Such swings need the model's uniform layer, and may not be real.", "rev-vdW-DF2": 698.0, "r²SCAN+rVV10": 748.0, "optB88-vdW": 698.0, "RPBE": 648.0}], "agreement": {"margin": 25.0, "all methods but RPBE": {"on_each_member's_sign": {"agree": 3, "disagree": 0}, "on_each_pair's_order": {"agree": 2, "disagree": 0, "too_close_to_tell": 1}}, "all methods": {"on_each_member's_sign": {"agree": 3, "disagree": 0}, "on_each_pair's_order": {"agree": 2, "disagree": 0, "too_close_to_tell": 1}}, "r²SCAN+rVV10 against rev-vdW-DF2": {"on_each_member's_sign": {"agree": 3, "disagree": 0}, "on_each_pair's_order": {"agree": 2, "disagree": 0, "too_close_to_tell": 1}, "mean_difference": 75.0, "mean_absolute_difference_as_percent_of_the_mean_size": 10.3, "mean_absolute_difference_in_changes_between_members_as_percent_of_their_mean_size": 50.0}, "optB88-vdW against rev-vdW-DF2": {"on_each_member's_sign": {"agree": 3, "disagree": 0}, "on_each_pair's_order": {"agree": 2, "disagree": 0, "too_close_to_tell": 1}, "mean_difference": 16.7, "mean_absolute_difference_as_percent_of_the_mean_size": 2.3, "mean_absolute_difference_in_changes_between_members_as_percent_of_their_mean_size": 50.0}}}, {"quantity": "the lowest temperature at which one dose of the precursor by itself leaves a C atom a nm² in broken ligands, in K", "methods_and_checks": ["Our own mean-field simulations of thermal ALD on one face of the film, every 25 °C from 50 to 650 °C, with rate constants from plane-wave DFT: rev-vdW-DF2's structures and vibrations, and each functional's single points. Doses are 10 Pa of the precursor for 2 s and 100 Pa of each co-reactant for 10 s. optB88-vdW is close kin to rev-vdW-DF2, and RPBE has no dispersion, which can give a molecule a false barrier to landing. The model has only the film's own surface and buries free carbon only where a quantity says so, so it can miss the decomposition that ends a real window. It assumes that by-products never return, so that an uphill cycle can run, that a dose of Si or B limits itself, and that just one layer of a compound film can react in a cycle, and mixes freely. It also assumes that H and a co-reactant's own species don't crowd the precursor's, though in DFT's layers they do. Many windows rest on that, so a note gives rev-vdW-DF2's value with shared crowding where it differs. Each cycle has its own list of steps, whose choice can change a carbon-bearing precursor's growth hundreds of times, and decide whether there is any. A full layer can jam, since a step's products need their whole size in it, which can give a false lack of growth. Growth can be very sensitive to those sizes: making one residue 7% smaller cut one cycle's a hundredfold, and giving fragments that differ only in H their own sizes, in place of one, moved some onsets by over 200 K, in several functionals alike. Growth counts as the film's where it's near its composition, the precursor doesn't go on depositing with its residues, and no one foreign solid stays favoured, with over one atom a nm² of its foreign elements on the face, through all the doses (in unlimited growth, the precursor's) of the last cycle, or of most of the last ones where they swing. One usually is after some dose, so a real film may be impure. Growth doesn't count as self-limited where a longer dose of the precursor, or of a co-reactant with Al or Zn, was found to raise the deposit steeply, to several layers. All four functionals put every checked deposition from a halide, a carbonyl or RuO4 too far uphill, by about half of its enthalpy's mean size, so a lack of growth, or etching, may be false even where they agree. This model missed our pass mark against published processes (70% of each outcome right, and temperatures within 50 K, better than guessing their median and 75% in order). So did an earlier version, whose cases guided its changes. It ran at its own doses, on flat faces, and is fitted to no case, but wasn't built blind to any. Growth counted, self-limited or not, at any temperature that the paper tried, unless one foreign solid stayed favoured. The figures are rev-vdW-DF2's. Its new cases are too few for a pass. Of 6 processes that grew the metal, it grew it in 3, but all of those are just old cases with one more dose. In 6 that grew an oxide or a nitride, it grew no metal, but nothing else either. For 7 precursors, its temperatures of decomposition were a mean 219 K from the published ones (42% of the absolute temperature; +162 K with its sign), or 120 K (23%; +40 K) if their carbon can become graphite, against 85 K for guessing their median. Many of the published ones are only upper bounds, and one is disputed. On the old cases, which are no test of the changes, it grew the metal in 19 of the 24 that did (RPBE in 4, and rev-vdW-DF2 in 2 if every adsorbate crowds every other), and wrongly in 3 of the 11 that didn't. It was off by 78 K (16%; +58 K) in 18 lowest reported temperatures of growth, against 47 K for guessing, and by 267 K (50%; +255 K) in 8 of decomposition, or 126 K (24%; +37 K) with graphite, against 86 K. Temperatures outside 50 to 650 °C count as those ends, and without graphite 9 of the 15 precursors didn't decompose below 650 °C. Most of the processes that grew the metal burn the ligands of Ru, Rh or Ir, and none confirms the model's growth from a chloride, or of a silicide or an aluminide. The model also missed our pass mark on published processes for Co, Cu, Ni, Pt, W and four nitrides, with no silicide or aluminide among them. They were listed beforehand, but the model was then changed after runs on closely related cycles, and a few weren't calculated. In rev-vdW-DF2 it grew the metal in 13 of 15 that did (7 if every adsorbate crowds every other, and 4 in RPBE), though two of those were only a Cu precursor's own decomposition. The count stayed at 13 until more of nitrogen's steps were added, which made it 14, but that came after these results had been seen, so the gain is no test. It grew the metal in just 2 of 12 more that had been set aside as poorer tests. It grew a conducting nitride in 2 of 10 that did, and only from 450 °C. Of 28 that gave an oxide, another nitride or nothing, it wrongly grew the conductor in 11 (4 with that crowding), and nothing in 14. With O₂ or O₃ as the only co-reactant, all 12 processes of Co, Cu, Ni and W really gave oxides, but it gave the metal in 7. It was off by a mean 122 K (23% of the absolute temperature; +89 K with its sign) in 11 lowest reported temperatures of growth, most of all on the nitrides, against 79 K for guessing their median. In 11 temperatures of decomposition, many only bounds and none on Cu or Ni, it was off by 264 K (51%; +264 K), or 135 K (26%; +84 K) with graphite, against 66 K. Those figures count as 650 °C the 2 that didn't grow below that, and the 7 that didn't decompose (1 with graphite)."], "members": [{"member": "Ir(100)", "note": "None up to 923 K in RPBE. Perhaps lower in rev-vdW-DF2, r²SCAN+rVV10 and optB88-vdW. The precursor's carbon has no sink in the model's main runs, so any that stays shuts the face, and limits the growth by assumption. A lack of deposition by the precursor alone, or a window's upper end, is therefore no sign that it's stable. In the other limit, if its carbon can also become graphite with no barrier, which may be too easy, the precursor alone first goes on depositing at 325 °C in rev-vdW-DF2. Only bare C atoms and chains become graphite, so any other fragments can jam the face, and delay that by over 100 K.", "rev-vdW-DF2": 323.0, "r²SCAN+rVV10": 323.0, "optB88-vdW": 323.0}, {"member": "Ir(111)", "note": "None up to 923 K in RPBE. Perhaps lower in rev-vdW-DF2, r²SCAN+rVV10 and optB88-vdW. The precursor's carbon has no sink in the model's main runs, so any that stays shuts the face, and limits the growth by assumption. A lack of deposition by the precursor alone, or a window's upper end, is therefore no sign that it's stable. In the other limit, if its carbon can also become graphite with no barrier, which may be too easy, the precursor alone first goes on depositing at 350 °C in rev-vdW-DF2. Only bare C atoms and chains become graphite, so any other fragments can jam the face, and delay that by over 100 K.", "rev-vdW-DF2": 323.0, "r²SCAN+rVV10": 323.0, "optB88-vdW": 323.0}, {"member": "Ir(211)", "note": "Perhaps lower in rev-vdW-DF2, r²SCAN+rVV10, optB88-vdW and RPBE. In the model all sites are alike, and each fragment and top has the best place that was found, so on this face every site can act as the step's edge, and the terraces have no paths of their own. As the precursor lands, a ligand already lets go of much of its hold on the metal, so its binding includes that, and its first barriers aren't those of the whole molecule. Whether a search finds such a form is partly chance, and can make similar precursors' binding differ by over 2 eV. The precursor's carbon has no sink in the model's main runs, so any that stays shuts the face, and limits the growth by assumption. A lack of deposition by the precursor alone, or a window's upper end, is therefore no sign that it's stable. In the other limit, if its carbon can also become graphite with no barrier, which may be too easy, the precursor alone first goes on depositing at 375 °C in rev-vdW-DF2. Only bare C atoms and chains become graphite, so any other fragments can jam the face, and delay that by over 100 K.", "rev-vdW-DF2": 323.0, "r²SCAN+rVV10": 323.0, "optB88-vdW": 323.0, "RPBE": 323.0}], "agreement": {"margin": 25.0, "all methods but RPBE": {"on_each_member's_sign": {"agree": 3, "disagree": 0}, "on_each_pair's_order": {"agree": 0, "disagree": 0, "too_close_to_tell": 3}}, "all methods": {"on_each_member's_sign": {"agree": 3, "disagree": 0}, "on_each_pair's_order": {"agree": 0, "disagree": 0, "too_close_to_tell": 3}}, "r²SCAN+rVV10 against rev-vdW-DF2": {"on_each_member's_sign": {"agree": 3, "disagree": 0}, "on_each_pair's_order": {"agree": 0, "disagree": 0, "too_close_to_tell": 3}, "mean_difference": 0.0, "mean_absolute_difference_as_percent_of_the_mean_size": 0.0, "mean_absolute_difference_in_changes_between_members_as_percent_of_their_mean_size": null}, "optB88-vdW against rev-vdW-DF2": {"on_each_member's_sign": {"agree": 3, "disagree": 0}, "on_each_pair's_order": {"agree": 0, "disagree": 0, "too_close_to_tell": 3}, "mean_difference": 0.0, "mean_absolute_difference_as_percent_of_the_mean_size": 0.0, "mean_absolute_difference_in_changes_between_members_as_percent_of_their_mean_size": null}}}, {"quantity": "the lowest temperature at which the precursor by itself goes on depositing if its carbon can also become graphite with no barrier, in K", "methods_and_checks": ["Our own mean-field simulations of thermal ALD on one face of the film, every 25 °C from 50 to 650 °C, with rate constants from plane-wave DFT: rev-vdW-DF2's structures and vibrations, and each functional's single points. Doses are 10 Pa of the precursor for 2 s and 100 Pa of each co-reactant for 10 s. optB88-vdW is close kin to rev-vdW-DF2, and RPBE has no dispersion, which can give a molecule a false barrier to landing. The model has only the film's own surface and buries free carbon only where a quantity says so, so it can miss the decomposition that ends a real window. It assumes that by-products never return, so that an uphill cycle can run, that a dose of Si or B limits itself, and that just one layer of a compound film can react in a cycle, and mixes freely. It also assumes that H and a co-reactant's own species don't crowd the precursor's, though in DFT's layers they do. Many windows rest on that, so a note gives rev-vdW-DF2's value with shared crowding where it differs. Each cycle has its own list of steps, whose choice can change a carbon-bearing precursor's growth hundreds of times, and decide whether there is any. A full layer can jam, since a step's products need their whole size in it, which can give a false lack of growth. Growth can be very sensitive to those sizes: making one residue 7% smaller cut one cycle's a hundredfold, and giving fragments that differ only in H their own sizes, in place of one, moved some onsets by over 200 K, in several functionals alike. Growth counts as the film's where it's near its composition, the precursor doesn't go on depositing with its residues, and no one foreign solid stays favoured, with over one atom a nm² of its foreign elements on the face, through all the doses (in unlimited growth, the precursor's) of the last cycle, or of most of the last ones where they swing. One usually is after some dose, so a real film may be impure. Growth doesn't count as self-limited where a longer dose of the precursor, or of a co-reactant with Al or Zn, was found to raise the deposit steeply, to several layers. All four functionals put every checked deposition from a halide, a carbonyl or RuO4 too far uphill, by about half of its enthalpy's mean size, so a lack of growth, or etching, may be false even where they agree. This model missed our pass mark against published processes (70% of each outcome right, and temperatures within 50 K, better than guessing their median and 75% in order). So did an earlier version, whose cases guided its changes. It ran at its own doses, on flat faces, and is fitted to no case, but wasn't built blind to any. Growth counted, self-limited or not, at any temperature that the paper tried, unless one foreign solid stayed favoured. The figures are rev-vdW-DF2's. Its new cases are too few for a pass. Of 6 processes that grew the metal, it grew it in 3, but all of those are just old cases with one more dose. In 6 that grew an oxide or a nitride, it grew no metal, but nothing else either. For 7 precursors, its temperatures of decomposition were a mean 219 K from the published ones (42% of the absolute temperature; +162 K with its sign), or 120 K (23%; +40 K) if their carbon can become graphite, against 85 K for guessing their median. Many of the published ones are only upper bounds, and one is disputed. On the old cases, which are no test of the changes, it grew the metal in 19 of the 24 that did (RPBE in 4, and rev-vdW-DF2 in 2 if every adsorbate crowds every other), and wrongly in 3 of the 11 that didn't. It was off by 78 K (16%; +58 K) in 18 lowest reported temperatures of growth, against 47 K for guessing, and by 267 K (50%; +255 K) in 8 of decomposition, or 126 K (24%; +37 K) with graphite, against 86 K. Temperatures outside 50 to 650 °C count as those ends, and without graphite 9 of the 15 precursors didn't decompose below 650 °C. Most of the processes that grew the metal burn the ligands of Ru, Rh or Ir, and none confirms the model's growth from a chloride, or of a silicide or an aluminide. The model also missed our pass mark on published processes for Co, Cu, Ni, Pt, W and four nitrides, with no silicide or aluminide among them. They were listed beforehand, but the model was then changed after runs on closely related cycles, and a few weren't calculated. In rev-vdW-DF2 it grew the metal in 13 of 15 that did (7 if every adsorbate crowds every other, and 4 in RPBE), though two of those were only a Cu precursor's own decomposition. The count stayed at 13 until more of nitrogen's steps were added, which made it 14, but that came after these results had been seen, so the gain is no test. It grew the metal in just 2 of 12 more that had been set aside as poorer tests. It grew a conducting nitride in 2 of 10 that did, and only from 450 °C. Of 28 that gave an oxide, another nitride or nothing, it wrongly grew the conductor in 11 (4 with that crowding), and nothing in 14. With O₂ or O₃ as the only co-reactant, all 12 processes of Co, Cu, Ni and W really gave oxides, but it gave the metal in 7. It was off by a mean 122 K (23% of the absolute temperature; +89 K with its sign) in 11 lowest reported temperatures of growth, most of all on the nitrides, against 79 K for guessing their median. In 11 temperatures of decomposition, many only bounds and none on Cu or Ni, it was off by 264 K (51%; +264 K), or 135 K (26%; +84 K) with graphite, against 66 K. Those figures count as 650 °C the 2 that didn't grow below that, and the 7 that didn't decompose (1 with graphite)."], "members": [{"member": "Ir(100)", "note": "No temperature can be given in RPBE. With shared crowding, 573 K. The precursor's carbon has no sink in the model's main runs, so any that stays shuts the face, and limits the growth by assumption. A lack of deposition by the precursor alone, or a window's upper end, is therefore no sign that it's stable. In the other limit, if its carbon can also become graphite with no barrier, which may be too easy, the precursor alone first goes on depositing at 325 °C in rev-vdW-DF2. Only bare C atoms and chains become graphite, so any other fragments can jam the face, and delay that by over 100 K.", "rev-vdW-DF2": 598.0, "r²SCAN+rVV10": 623.0, "optB88-vdW": 598.0}, {"member": "Ir(111)", "note": "No temperature can be given in RPBE. The precursor's carbon has no sink in the model's main runs, so any that stays shuts the face, and limits the growth by assumption. A lack of deposition by the precursor alone, or a window's upper end, is therefore no sign that it's stable. In the other limit, if its carbon can also become graphite with no barrier, which may be too easy, the precursor alone first goes on depositing at 350 °C in rev-vdW-DF2. Only bare C atoms and chains become graphite, so any other fragments can jam the face, and delay that by over 100 K.", "rev-vdW-DF2": 623.0, "r²SCAN+rVV10": 698.0, "optB88-vdW": 623.0}, {"member": "Ir(211)", "note": "In the model all sites are alike, and each fragment and top has the best place that was found, so on this face every site can act as the step's edge, and the terraces have no paths of their own. As the precursor lands, a ligand already lets go of much of its hold on the metal, so its binding includes that, and its first barriers aren't those of the whole molecule. Whether a search finds such a form is partly chance, and can make similar precursors' binding differ by over 2 eV. The precursor's carbon has no sink in the model's main runs, so any that stays shuts the face, and limits the growth by assumption. A lack of deposition by the precursor alone, or a window's upper end, is therefore no sign that it's stable. In the other limit, if its carbon can also become graphite with no barrier, which may be too easy, the precursor alone first goes on depositing at 375 °C in rev-vdW-DF2. Only bare C atoms and chains become graphite, so any other fragments can jam the face, and delay that by over 100 K.", "rev-vdW-DF2": 648.0, "r²SCAN+rVV10": 673.0, "optB88-vdW": 673.0, "RPBE": 673.0}], "agreement": {"margin": 25.0, "all methods but RPBE": {"on_each_member's_sign": {"agree": 3, "disagree": 0}, "on_each_pair's_order": {"agree": 1, "disagree": 0, "too_close_to_tell": 2}}, "all methods": {"on_each_member's_sign": {"agree": 3, "disagree": 0}, "on_each_pair's_order": {"agree": 1, "disagree": 0, "too_close_to_tell": 2}}, "r²SCAN+rVV10 against rev-vdW-DF2": {"on_each_member's_sign": {"agree": 3, "disagree": 0}, "on_each_pair's_order": {"agree": 1, "disagree": 0, "too_close_to_tell": 2}, "mean_difference": 41.7, "mean_absolute_difference_as_percent_of_the_mean_size": 6.7, "mean_absolute_difference_in_changes_between_members_as_percent_of_their_mean_size": 100.0}, "optB88-vdW against rev-vdW-DF2": {"on_each_member's_sign": {"agree": 3, "disagree": 0}, "on_each_pair's_order": {"agree": 1, "disagree": 0, "too_close_to_tell": 2}, "mean_difference": 8.33, "mean_absolute_difference_as_percent_of_the_mean_size": 1.3, "mean_absolute_difference_in_changes_between_members_as_percent_of_their_mean_size": 50.0}}}, {"quantity": "the width of the film's window of self-limited growth up to 400 °C, in K (25 for each temperature in it)", "methods_and_checks": ["Our own mean-field simulations of thermal ALD on one face of the film, every 25 °C from 50 to 650 °C, with rate constants from plane-wave DFT: rev-vdW-DF2's structures and vibrations, and each functional's single points. Doses are 10 Pa of the precursor for 2 s and 100 Pa of each co-reactant for 10 s. optB88-vdW is close kin to rev-vdW-DF2, and RPBE has no dispersion, which can give a molecule a false barrier to landing. The model has only the film's own surface and buries free carbon only where a quantity says so, so it can miss the decomposition that ends a real window. It assumes that by-products never return, so that an uphill cycle can run, that a dose of Si or B limits itself, and that just one layer of a compound film can react in a cycle, and mixes freely. It also assumes that H and a co-reactant's own species don't crowd the precursor's, though in DFT's layers they do. Many windows rest on that, so a note gives rev-vdW-DF2's value with shared crowding where it differs. Each cycle has its own list of steps, whose choice can change a carbon-bearing precursor's growth hundreds of times, and decide whether there is any. A full layer can jam, since a step's products need their whole size in it, which can give a false lack of growth. Growth can be very sensitive to those sizes: making one residue 7% smaller cut one cycle's a hundredfold, and giving fragments that differ only in H their own sizes, in place of one, moved some onsets by over 200 K, in several functionals alike. Growth counts as the film's where it's near its composition, the precursor doesn't go on depositing with its residues, and no one foreign solid stays favoured, with over one atom a nm² of its foreign elements on the face, through all the doses (in unlimited growth, the precursor's) of the last cycle, or of most of the last ones where they swing. One usually is after some dose, so a real film may be impure. Growth doesn't count as self-limited where a longer dose of the precursor, or of a co-reactant with Al or Zn, was found to raise the deposit steeply, to several layers. All four functionals put every checked deposition from a halide, a carbonyl or RuO4 too far uphill, by about half of its enthalpy's mean size, so a lack of growth, or etching, may be false even where they agree. This model missed our pass mark against published processes (70% of each outcome right, and temperatures within 50 K, better than guessing their median and 75% in order). So did an earlier version, whose cases guided its changes. It ran at its own doses, on flat faces, and is fitted to no case, but wasn't built blind to any. Growth counted, self-limited or not, at any temperature that the paper tried, unless one foreign solid stayed favoured. The figures are rev-vdW-DF2's. Its new cases are too few for a pass. Of 6 processes that grew the metal, it grew it in 3, but all of those are just old cases with one more dose. In 6 that grew an oxide or a nitride, it grew no metal, but nothing else either. For 7 precursors, its temperatures of decomposition were a mean 219 K from the published ones (42% of the absolute temperature; +162 K with its sign), or 120 K (23%; +40 K) if their carbon can become graphite, against 85 K for guessing their median. Many of the published ones are only upper bounds, and one is disputed. On the old cases, which are no test of the changes, it grew the metal in 19 of the 24 that did (RPBE in 4, and rev-vdW-DF2 in 2 if every adsorbate crowds every other), and wrongly in 3 of the 11 that didn't. It was off by 78 K (16%; +58 K) in 18 lowest reported temperatures of growth, against 47 K for guessing, and by 267 K (50%; +255 K) in 8 of decomposition, or 126 K (24%; +37 K) with graphite, against 86 K. Temperatures outside 50 to 650 °C count as those ends, and without graphite 9 of the 15 precursors didn't decompose below 650 °C. Most of the processes that grew the metal burn the ligands of Ru, Rh or Ir, and none confirms the model's growth from a chloride, or of a silicide or an aluminide. The model also missed our pass mark on published processes for Co, Cu, Ni, Pt, W and four nitrides, with no silicide or aluminide among them. They were listed beforehand, but the model was then changed after runs on closely related cycles, and a few weren't calculated. In rev-vdW-DF2 it grew the metal in 13 of 15 that did (7 if every adsorbate crowds every other, and 4 in RPBE), though two of those were only a Cu precursor's own decomposition. The count stayed at 13 until more of nitrogen's steps were added, which made it 14, but that came after these results had been seen, so the gain is no test. It grew the metal in just 2 of 12 more that had been set aside as poorer tests. It grew a conducting nitride in 2 of 10 that did, and only from 450 °C. Of 28 that gave an oxide, another nitride or nothing, it wrongly grew the conductor in 11 (4 with that crowding), and nothing in 14. With O₂ or O₃ as the only co-reactant, all 12 processes of Co, Cu, Ni and W really gave oxides, but it gave the metal in 7. It was off by a mean 122 K (23% of the absolute temperature; +89 K with its sign) in 11 lowest reported temperatures of growth, most of all on the nitrides, against 79 K for guessing their median. In 11 temperatures of decomposition, many only bounds and none on Cu or Ni, it was off by 264 K (51%; +264 K), or 135 K (26%; +84 K) with graphite, against 66 K. Those figures count as 650 °C the 2 that didn't grow below that, and the 7 that didn't decompose (1 with graphite)."], "members": [{"member": "Ir(100)", "note": "The precursor's carbon has no sink in the model's main runs, so any that stays shuts the face, and limits the growth by assumption. A lack of deposition by the precursor alone, or a window's upper end, is therefore no sign that it's stable. In the other limit, if its carbon can also become graphite with no barrier, which may be too easy, the precursor alone first goes on depositing at 325 °C in rev-vdW-DF2. Only bare C atoms and chains become graphite, so any other fragments can jam the face, and delay that by over 100 K. At 325 °C in optB88-vdW the cycles don't settle, but swing, and their mean is given. Such swings need the model's uniform layer, and may not be real.", "rev-vdW-DF2": 0.0, "r²SCAN+rVV10": 0.0, "optB88-vdW": 0.0, "RPBE": 0.0}, {"member": "Ir(111)", "note": "The precursor's carbon has no sink in the model's main runs, so any that stays shuts the face, and limits the growth by assumption. A lack of deposition by the precursor alone, or a window's upper end, is therefore no sign that it's stable. In the other limit, if its carbon can also become graphite with no barrier, which may be too easy, the precursor alone first goes on depositing at 350 °C in rev-vdW-DF2. Only bare C atoms and chains become graphite, so any other fragments can jam the face, and delay that by over 100 K.", "rev-vdW-DF2": 0.0, "r²SCAN+rVV10": 0.0, "optB88-vdW": 0.0, "RPBE": 0.0}, {"member": "Ir(211)", "note": "With shared crowding, 25 K. In the model all sites are alike, and each fragment and top has the best place that was found, so on this face every site can act as the step's edge, and the terraces have no paths of their own. As the precursor lands, a ligand already lets go of much of its hold on the metal, so its binding includes that, and its first barriers aren't those of the whole molecule. Whether a search finds such a form is partly chance, and can make similar precursors' binding differ by over 2 eV. The precursor's carbon has no sink in the model's main runs, so any that stays shuts the face, and limits the growth by assumption. A lack of deposition by the precursor alone, or a window's upper end, is therefore no sign that it's stable. In the other limit, if its carbon can also become graphite with no barrier, which may be too easy, the precursor alone first goes on depositing at 375 °C in rev-vdW-DF2. Only bare C atoms and chains become graphite, so any other fragments can jam the face, and delay that by over 100 K. At 350 °C in optB88-vdW the cycles don't settle, but swing, and their mean is given. Such swings need the model's uniform layer, and may not be real.", "rev-vdW-DF2": 0.0, "r²SCAN+rVV10": 0.0, "optB88-vdW": 0.0, "RPBE": 50.0}], "agreement": {"margin": 25.0, "all methods but RPBE": {"on_each_member's_sign": {"agree": 0, "disagree": 0, "too_close_to_tell": 3}, "on_each_pair's_order": {"agree": 0, "disagree": 0, "too_close_to_tell": 3}}, "all methods": {"on_each_member's_sign": {"agree": 0, "disagree": 0, "too_close_to_tell": 3}, "on_each_pair's_order": {"agree": 0, "disagree": 0, "too_close_to_tell": 3}}, "r²SCAN+rVV10 against rev-vdW-DF2": {"on_each_member's_sign": {"agree": 0, "disagree": 0, "too_close_to_tell": 3}, "on_each_pair's_order": {"agree": 0, "disagree": 0, "too_close_to_tell": 3}, "mean_difference": 0.0, "mean_absolute_difference_as_percent_of_the_mean_size": null, "mean_absolute_difference_in_changes_between_members_as_percent_of_their_mean_size": null}, "optB88-vdW against rev-vdW-DF2": {"on_each_member's_sign": {"agree": 0, "disagree": 0, "too_close_to_tell": 3}, "on_each_pair's_order": {"agree": 0, "disagree": 0, "too_close_to_tell": 3}, "mean_difference": 0.0, "mean_absolute_difference_as_percent_of_the_mean_size": null, "mean_absolute_difference_in_changes_between_members_as_percent_of_their_mean_size": null}, "RPBE against rev-vdW-DF2": {"on_each_member's_sign": {"agree": 0, "disagree": 0, "too_close_to_tell": 3}, "on_each_pair's_order": {"agree": 0, "disagree": 0, "too_close_to_tell": 3}, "mean_difference": 16.7, "mean_absolute_difference_as_percent_of_the_mean_size": null, "mean_absolute_difference_in_changes_between_members_as_percent_of_their_mean_size": null}}}]}